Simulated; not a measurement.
{"series": "Diffusion of the Co interstitial along grain boundaries of CoSi2 (fluorite)", "what_changes": "the boundary", "about": "These values are gathered from the members' own records, and the series may have further members that aren't given here. A pair of members is compared in the methods that have both. The methods disagree on it if two put it in opposite orders, each by more than any stated margin, and it's otherwise too close to tell if one is within that margin. Signs are counted likewise. A percentage is null where the mean size is within the margin. Agreement between methods doesn't show that they're right.", "quantities": [{"quantity": "migration barrier in the easiest direction, in eV", "methods_and_checks": ["r²SCAN forms and saddles in the DFT code, from a learned potential's search, with the other methods as single points on those structures, scaled to their own lattices. They're at 0 K, with one defect in a small periodic cell. Each migration barrier counts from the lowest state in its own cell, so a boundary that binds the mover can have a higher one than the crystal and still carry more. A migration barrier leaves out the cost of forming the defect. Antisites weren't sought beside a guest, while one of the host's own defects stands for any small group that was found with that atom less or more. Too few measurements could be compared to pass or fail our migration barriers in conducting compounds. The mean error of r²SCAN was 1.56 eV for 3 loosely measured activation energies of guests in films of TiN (205% of their size, with all of ours too high). Such measurements disagree widely, and a film may have open gaps between its grains. "], "members": [{"member": "Σ3 (112)[1-10] symmetric tilt boundary", "note": "For the Co interstitial, at the boundary: the final single point at its highest point along [1-10] is magnetic, which lowers it by 0.07 eV in r²SCAN, and it wasn't relaxed in that state.", "r²SCAN": 1.83, "PBEsol": 1.72, "RPBE": 1.63}, {"member": "Σ9 (221)[1-10] symmetric tilt boundary", "r²SCAN": 1.79, "PBEsol": 1.59, "RPBE": 1.39}, {"member": "Σ11 (113)[1-10] symmetric tilt boundary", "r²SCAN": 2.15, "PBEsol": 2.18, "RPBE": 1.89}, {"member": "Σ5 (310)[001] symmetric tilt boundary", "r²SCAN": 2.14, "PBEsol": 2.24, "RPBE": 2.04}], "agreement": {"margin": 0.05, "all methods": {"on_each_member's_sign": {"agree": 4, "disagree": 0}, "on_each_pair's_order": {"agree": 4, "disagree": 0, "too_close_to_tell": 2}}, "PBEsol against r²SCAN": {"on_each_member's_sign": {"agree": 4, "disagree": 0}, "on_each_pair's_order": {"agree": 4, "disagree": 0, "too_close_to_tell": 2}, "mean_difference": -0.045, "mean_absolute_difference_as_percent_of_the_mean_size": 5.6, "mean_absolute_difference_in_changes_between_members_as_percent_of_their_mean_size": 74.8}, "RPBE against r²SCAN": {"on_each_member's_sign": {"agree": 4, "disagree": 0}, "on_each_pair's_order": {"agree": 4, "disagree": 0, "too_close_to_tell": 2}, "mean_difference": -0.24, "mean_absolute_difference_as_percent_of_the_mean_size": 12.1, "mean_absolute_difference_in_changes_between_members_as_percent_of_their_mean_size": 69.1}}}, {"quantity": "segregation energy of the lowest state, in eV (negative where it's bound)", "methods_and_checks": ["r²SCAN forms and saddles in the DFT code, from a learned potential's search, with the other methods as single points on those structures, scaled to their own lattices. They're at 0 K, with one defect in a small periodic cell. Each migration barrier counts from the lowest state in its own cell, so a boundary that binds the mover can have a higher one than the crystal and still carry more. A migration barrier leaves out the cost of forming the defect. Antisites weren't sought beside a guest, while one of the host's own defects stands for any small group that was found with that atom less or more. Too few measurements could be compared to pass or fail our migration barriers in conducting compounds. The mean error of r²SCAN was 1.56 eV for 3 loosely measured activation energies of guests in films of TiN (205% of their size, with all of ours too high). Such measurements disagree widely, and a film may have open gaps between its grains. "], "members": [{"member": "Σ3 (112)[1-10] symmetric tilt boundary", "note": "For the Co interstitial, at the boundary: the final single point at its highest point along [1-10] is magnetic, which lowers it by 0.07 eV in r²SCAN, and it wasn't relaxed in that state. ", "r²SCAN": -0.27, "PBEsol": -0.35, "RPBE": -0.3}, {"member": "Σ9 (221)[1-10] symmetric tilt boundary", "r²SCAN": -0.01, "PBEsol": -0.05, "RPBE": -0.05}, {"member": "Σ11 (113)[1-10] symmetric tilt boundary", "r²SCAN": 0.22, "PBEsol": 0.13, "RPBE": 0.06}, {"member": "Σ5 (310)[001] symmetric tilt boundary", "r²SCAN": -0.19, "PBEsol": -0.13, "RPBE": -0.27}], "agreement": {"margin": 0.05, "all methods": {"on_each_member's_sign": {"agree": 3, "disagree": 0, "too_close_to_tell": 1}, "on_each_pair's_order": {"agree": 5, "disagree": 0, "too_close_to_tell": 1}}, "PBEsol against r²SCAN": {"on_each_member's_sign": {"agree": 3, "disagree": 0, "too_close_to_tell": 1}, "on_each_pair's_order": {"agree": 6, "disagree": 0}, "mean_difference": -0.0375, "mean_absolute_difference_as_percent_of_the_mean_size": 39.1, "mean_absolute_difference_in_changes_between_members_as_percent_of_their_mean_size": 29.7}, "RPBE against r²SCAN": {"on_each_member's_sign": {"agree": 3, "disagree": 0, "too_close_to_tell": 1}, "on_each_pair's_order": {"agree": 5, "disagree": 0, "too_close_to_tell": 1}, "mean_difference": -0.0775, "mean_absolute_difference_as_percent_of_the_mean_size": 44.9, "mean_absolute_difference_in_changes_between_members_as_percent_of_their_mean_size": 26.1}}}, {"quantity": "migration barrier in the easiest direction less the perfect crystal's, in eV", "methods_and_checks": ["r²SCAN forms and saddles in the DFT code, from a learned potential's search, with the other methods as single points on those structures, scaled to their own lattices. They're at 0 K, with one defect in a small periodic cell. Each migration barrier counts from the lowest state in its own cell, so a boundary that binds the mover can have a higher one than the crystal and still carry more. A migration barrier leaves out the cost of forming the defect. Antisites weren't sought beside a guest, while one of the host's own defects stands for any small group that was found with that atom less or more. Too few measurements could be compared to pass or fail our migration barriers in conducting compounds. The mean error of r²SCAN was 1.56 eV for 3 loosely measured activation energies of guests in films of TiN (205% of their size, with all of ours too high). Such measurements disagree widely, and a film may have open gaps between its grains. "], "members": [{"member": "Σ3 (112)[1-10] symmetric tilt boundary", "note": "For the Co interstitial, at the boundary: the final single point at its highest point along [1-10] is magnetic, which lowers it by 0.07 eV in r²SCAN, and it wasn't relaxed in that state. ", "r²SCAN": -0.86, "PBEsol": -0.87, "RPBE": -0.7}, {"member": "Σ9 (221)[1-10] symmetric tilt boundary", "r²SCAN": -0.91, "PBEsol": -0.99, "RPBE": -0.94}, {"member": "Σ11 (113)[1-10] symmetric tilt boundary", "r²SCAN": -0.54, "PBEsol": -0.4, "RPBE": -0.44}, {"member": "Σ5 (310)[001] symmetric tilt boundary", "r²SCAN": -0.56, "PBEsol": -0.35, "RPBE": -0.29}], "agreement": {"margin": 0.05, "all methods": {"on_each_member's_sign": {"agree": 4, "disagree": 0}, "on_each_pair's_order": {"agree": 4, "disagree": 0, "too_close_to_tell": 2}}, "PBEsol against r²SCAN": {"on_each_member's_sign": {"agree": 4, "disagree": 0}, "on_each_pair's_order": {"agree": 4, "disagree": 0, "too_close_to_tell": 2}, "mean_difference": 0.065, "mean_absolute_difference_as_percent_of_the_mean_size": 15.3, "mean_absolute_difference_in_changes_between_members_as_percent_of_their_mean_size": 72.3}, "RPBE against r²SCAN": {"on_each_member's_sign": {"agree": 4, "disagree": 0}, "on_each_pair's_order": {"agree": 4, "disagree": 0, "too_close_to_tell": 2}, "mean_difference": 0.125, "mean_absolute_difference_as_percent_of_the_mean_size": 19.5, "mean_absolute_difference_in_changes_between_members_as_percent_of_their_mean_size": 68.1}}}, {"quantity": "activation energy of that mover's dilute flux in the easiest direction less the perfect crystal's, in eV (with the segregation energy counted)", "methods_and_checks": ["r²SCAN forms and saddles in the DFT code, from a learned potential's search, with the other methods as single points on those structures, scaled to their own lattices. They're at 0 K, with one defect in a small periodic cell. Each migration barrier counts from the lowest state in its own cell, so a boundary that binds the mover can have a higher one than the crystal and still carry more. A migration barrier leaves out the cost of forming the defect. Antisites weren't sought beside a guest, while one of the host's own defects stands for any small group that was found with that atom less or more. Too few measurements could be compared to pass or fail our migration barriers in conducting compounds. The mean error of r²SCAN was 1.56 eV for 3 loosely measured activation energies of guests in films of TiN (205% of their size, with all of ours too high). Such measurements disagree widely, and a film may have open gaps between its grains. "], "members": [{"member": "Σ3 (112)[1-10] symmetric tilt boundary", "note": "For the Co interstitial, at the boundary: the final single point at its highest point along [1-10] is magnetic, which lowers it by 0.07 eV in r²SCAN, and it wasn't relaxed in that state. ", "r²SCAN": -1.13, "PBEsol": -1.22, "RPBE": -1.0}, {"member": "Σ9 (221)[1-10] symmetric tilt boundary", "r²SCAN": -0.92, "PBEsol": -1.05, "RPBE": -0.99}, {"member": "Σ11 (113)[1-10] symmetric tilt boundary", "r²SCAN": -0.32, "PBEsol": -0.27, "RPBE": -0.37}, {"member": "Σ5 (310)[001] symmetric tilt boundary", "r²SCAN": -0.75, "PBEsol": -0.48, "RPBE": -0.56}], "agreement": {"margin": 0.05, "all methods": {"on_each_member's_sign": {"agree": 4, "disagree": 0}, "on_each_pair's_order": {"agree": 5, "disagree": 0, "too_close_to_tell": 1}}, "PBEsol against r²SCAN": {"on_each_member's_sign": {"agree": 4, "disagree": 0}, "on_each_pair's_order": {"agree": 6, "disagree": 0}, "mean_difference": 0.025, "mean_absolute_difference_as_percent_of_the_mean_size": 17.3, "mean_absolute_difference_in_changes_between_members_as_percent_of_their_mean_size": 51.5}, "RPBE against r²SCAN": {"on_each_member's_sign": {"agree": 4, "disagree": 0}, "on_each_pair's_order": {"agree": 5, "disagree": 0, "too_close_to_tell": 1}, "mean_difference": 0.05, "mean_absolute_difference_as_percent_of_the_mean_size": 14.1, "mean_absolute_difference_in_changes_between_members_as_percent_of_their_mean_size": 36.9}}}]}